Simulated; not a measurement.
{"material": "P4/nmm BiOF(001) on Pnma Sr₂Sn(100)", "family": "junctions of semiconductors and insulators", "design": {"substrate": "Sr2Sn", "film": "BiOF", "fit": 1}, "method": "One abrupt interface between two stoichiometric slabs in vacuum, at 0 K, with the film strained to the substrate. Indices are on the axes of each space group's standard setting. Each crystal was relaxed beforehand in r²SCAN+rVV10 in VASP. The learned potential PET-MAD ranked its faces and endings, and with D3 chose the arrangement, and but for magnetic metals and some other magnets set the film's thinning and inner displacements and each slab's far face, which DFT holds as they are. r²SCAN+rVV10 in our DFT code (PAW, 480 eV, dipole correction) relaxed up to 6 Å on each side of the interface, and the same atoms of each slab alone, for up to three pairs of endings. The values are those of the pair with the highest work of separation less the cost of its two cuts, which is the potential's less what the bare slabs gain in DFT. Band edges are those of the unstrained bulk crystals in HSE06, plus any spin–orbit shift, lined up by the atoms' potentials in each slab's middle, and followed to the interface along any field there. The spin–orbit shifts of BiOF are HSE06's own, on that build. They're how far the whole zone's edges move, against the mean potential, when the coupling is turned on. The spin–orbit shifts of Sr₂Sn are from r²SCAN in VASP.", "check_against_measurements": {"summary": "The valence offsets were compared with published measurements on 103 pairs, whatever face was measured, and the conduction offsets on 40, many of them derived from measured gaps. They were 0.91 and 0.93 eV off (root mean square). Half of the valence offsets were within 0.38 eV, but 19 missed by over 1 eV, and the worst by 3.9 eV. Sorted afterwards, those with a face that is said to be made neutral by a partly filled plane, or with a warning of a field, did no better than predicting no change, and those with a gap of over 6 eV were about 1.2 eV off. The work and the dipole are unchecked. About a fifth of the library was added after this comparison: most of its magnets, ordered alloys and semimetals, every crystal of over 24 atoms, and those with Pr, Nd or a noble gas.", "properties": {"valence offset": {"bar": "missed, with a mean error in a change of 0.92 eV, against a bar of 0.35 and 1.76 for predicting no change", "least_change_taken_as_resolved": "0.95 eV"}, "conduction offset": {"bar": "missed, with a mean error in a change of 0.70 eV, against a bar of 0.35 and 1.42 for predicting no change", "least_change_taken_as_resolved": "0.95 eV"}}}, "warnings": ["Nothing tests how far the two crystals would react in time, or whether this interface could be grown. Other faces, endings or oxygen contents can give very different values."], "caution": "Some of these results are doubtful; see the notes after them.", "substrate": {"formula": "Sr2Sn", "space_group": "Pnma", "lattice_lengths_A": [8.388, 5.35, 10.078], "face": "(100)", "cells_in_the_ending": 1, "outer_planes_before_relaxing": "Sr, Sr at 1.1 Å, Sn₂ at 1.9 Å, Sr at 2.7 Å", "on_the_relaxed_bare_face": "each element's outermost atom lies at a depth of 0.0 Å for Sr and 1.3 Å for Sn", "hse06_gap_eV": 0.53, "r2scan_rvv10_gap_without_spin_orbit_coupling_eV": 0.47, "spin_orbit_coupling_included": true, "bare_ionisation_energy_eV": 2.36, "bare_electron_affinity_eV": 1.83}, "film": {"formula": "BiOF", "space_group": "P4/nmm", "lattice_lengths_A": [3.729, 3.729, 6.179], "face": "(001)", "cells_in_the_ending": 1, "outer_planes_before_relaxing": "F, Bi at 0.8 Å, O₂ at 2.1 Å", "on_the_relaxed_bare_face": "each element's outermost atom lies at a depth of 0.0 Å for F, 0.8 Å for Bi and 2.1 Å for O", "note": "The lattice lengths are the unstrained crystal's, and the bare levels the strained film's.", "hse06_gap_eV": 4.09, "r2scan_rvv10_gap_without_spin_orbit_coupling_eV": 3.78, "spin_orbit_coupling_included": true, "bare_ionisation_energy_eV": 7.5, "bare_electron_affinity_eV": 3.42}, "fit": "4 cells of BiOF(001) on 1 of Sr₂Sn(100), with [110] along [010], in 53.9 Å² and 108 atoms; the film is strained by +1.5% and −4.5% in the plane and +2.0% along its normal", "values": {"valence_offset_eV": null, "conduction_offset_eV": null, "work_of_separation_J_per_m2": 0.66, "shortest_distance_across_A": 2.43, "interface_dipole_eV": null, "alignment": null}, "standard_errors": {"valence_offset_eV": null, "conduction_offset_eV": null, "interface_dipole_eV": null}, "definitions": {"valence_offset_eV": "The film's valence edge less the substrate's.", "conduction_offset_eV": "The film's conduction edge less the substrate's.", "work_of_separation_J_per_m2": "The energy to part the interface into two relaxed slabs, with the film still strained.", "shortest_distance_across_A": "The shortest distance between an atom of the substrate and one of the film.", "interface_dipole_eV": "How far joining raises the film's levels against the substrate's, from where a common vacuum level puts them.", "standard_errors": "Rough allowances for tied endings, a field in a slab, charge in r²SCAN's bands or a semimetal's gap on the k-mesh. They aren't statistical, and leave out the method's own error."}, "search": ["the learned potential PET-MAD, with D3's dispersion, relaxed 32 placings, and has a work of separation of 0.89 J/m² for this one", "Sr₂Sn ends, before relaxing and in one cell of its face, in Sr, Sr at 1.1 Å, Sn₂ at 1.9 Å, Sr at 2.7 Å", "BiOF ends, before relaxing and in one cell of its face, in F, Bi at 0.8 Å, O₂ at 2.1 Å"], "other_endings": [], "bonding": "shortest distance across 2.43 Å (F–Sr, the film's atom first); contacts within 1.17 times their covalent radii and 0.7 Å of both atoms' shortest: F–Sr 7.4 per nm² at 2.43–2.62 Å", "structure": {"cell_A": [[5.35, 0.0, 0.0], [0.0, 10.078, 0.0], [0.0, 0.0, 57.6]], "symbols": "Sr Sr Sn Sn Sr Sr Sr Sr Sn Sn Sr Sr Sr Sr Sn Sn Sr Sr Sr Sr Sn Sn Sr Sr Sr Sr Sn Sn Sr Sr Sr Sr Sn Sn Sr Sr F Bi O O Bi F F Bi O O Bi F F Bi O O Bi F F Bi O O Bi F F Bi O O Bi F F Bi O O Bi F F Bi O O Bi F F Bi O O Bi F F Bi O O Bi F F Bi O O Bi F F Bi O O Bi F F Bi O O Bi F", "substrate_atoms": 36, "positions_from_the_learned_potential_A": [[1.34, 8.2, 7.18], [1.34, 4.12, 7.66], [4.02, 6.24, 8.45], [1.34, 1.13, 8.9], [4.02, 9.5, 9.61], [4.02, 3.24, 10.59], [1.35, 6.86, 11.04], [1.34, 0.74, 12.21], [4.01, 9.0, 12.98], [1.34, 3.96, 13.0], [4.01, 5.78, 13.78], [4.01, 1.82, 14.91], [1.34, 8.25, 15.27], [1.34, 4.3, 16.4], [4.01, 6.12, 17.18], [1.34, 1.08, 17.2], [4.01, 9.33, 17.98], [4.01, 3.21, 19.11], [1.34, 6.86, 19.46], [1.34, 0.74, 20.59], [4.01, 9.0, 21.37], [1.34, 3.96, 21.39], [4.01, 5.78, 22.17], [4.01, 1.82, 23.3], [1.34, 8.25, 23.66], [1.34, 4.3, 24.79], [4.01, 6.12, 25.57], [1.34, 1.08, 25.59], [4.0, 9.32, 26.39], [4.03, 3.26, 27.54], [1.33, 6.78, 28.07], [1.31, 0.57, 28.98], [3.96, 8.9, 29.71], [1.39, 3.84, 29.83], [3.95, 5.83, 31.08], [3.95, 2.04, 31.32], [0.21, 1.48, 50.42], [0.21, 9.0, 49.62], [4.22, 0.19, 48.3], [1.55, 0.19, 48.31], [0.21, 1.45, 47.0], [0.22, 9.01, 46.12], [0.22, 1.45, 44.18], [0.22, 9.01, 43.33], [4.23, 0.19, 42.01], [1.56, 0.19, 42.01], [0.22, 1.45, 40.69], [0.22, 9.01, 39.83], [0.06, 1.46, 37.78], [0.2, 8.99, 37.1], [4.3, 0.18, 35.7], [1.66, 0.19, 35.71], [0.3, 1.37, 34.49], [0.54, 9.03, 33.59], [0.21, 6.52, 50.42], [0.21, 3.96, 49.62], [4.22, 5.23, 48.3], [1.55, 5.23, 48.31], [0.21, 6.49, 47.0], [0.22, 3.97, 46.12], [0.22, 6.49, 44.18], [0.22, 3.97, 43.33], [4.23, 5.22, 42.01], [1.56, 5.23, 42.01], [0.22, 6.49, 40.69], [0.22, 3.97, 39.83], [0.12, 6.55, 37.78], [0.17, 3.97, 37.05], [4.21, 5.23, 35.63], [1.51, 5.25, 35.75], [0.27, 6.57, 34.45], [4.65, 3.95, 32.82], [2.89, 4.0, 50.42], [2.88, 1.44, 49.62], [1.54, 2.71, 48.3], [4.22, 2.71, 48.31], [2.88, 3.97, 47.0], [2.9, 1.45, 46.12], [2.89, 3.97, 44.18], [2.9, 1.45, 43.33], [1.56, 2.71, 42.01], [4.23, 2.71, 42.01], [2.89, 3.97, 40.69], [2.9, 1.45, 39.83], [2.99, 3.98, 37.76], [2.97, 1.47, 37.05], [1.51, 2.7, 35.75], [4.2, 2.72, 35.63], [2.84, 3.99, 34.4], [2.95, 1.42, 33.44], [2.89, 9.03, 50.42], [2.88, 6.48, 49.62], [1.54, 7.75, 48.3], [4.22, 7.75, 48.31], [2.88, 9.01, 47.0], [2.9, 6.49, 46.12], [2.89, 9.0, 44.18], [2.9, 6.49, 43.33], [1.56, 7.74, 42.01], [4.23, 7.75, 42.01], [2.89, 9.0, 40.69], [2.9, 6.49, 39.83], [3.23, 9.0, 37.8], [2.94, 6.48, 37.05], [1.66, 7.75, 35.69], [4.31, 7.76, 35.69], [2.89, 9.02, 34.33], [3.16, 6.49, 33.34]], "relaxed_positions_A": [[1.34, 8.2, 7.18], [1.34, 4.12, 7.66], [4.02, 6.24, 8.45], [1.34, 1.13, 8.9], [4.02, 9.5, 9.61], [4.02, 3.24, 10.59], [1.35, 6.86, 11.04], [1.34, 0.74, 12.21], [4.01, 9.0, 12.98], [1.34, 3.96, 13.0], [4.01, 5.78, 13.78], [4.01, 1.82, 14.91], [1.34, 8.25, 15.27], [1.34, 4.3, 16.4], [4.01, 6.12, 17.18], [1.34, 1.08, 17.2], [4.01, 9.33, 17.98], [4.01, 3.21, 19.11], [1.34, 6.86, 19.46], [1.34, 0.74, 20.59], [4.01, 9.0, 21.37], [1.34, 3.96, 21.39], [4.01, 5.78, 22.17], [4.01, 1.82, 23.3], [1.34, 8.25, 23.66], [1.34, 4.3, 24.79], [4.01, 6.12, 25.57], [1.34, 1.08, 25.59], [4.0, 9.3, 26.42], [4.02, 3.25, 27.51], [1.3, 6.79, 28.09], [1.31, 0.56, 29.0], [3.98, 8.92, 29.78], [1.36, 3.85, 29.94], [3.9, 5.86, 31.1], [3.94, 2.05, 31.29], [0.24, 1.48, 50.34], [0.24, 9.0, 49.55], [4.25, 0.19, 48.23], [1.58, 0.19, 48.23], [0.24, 1.45, 46.92], [0.25, 9.01, 46.05], [0.25, 1.45, 44.1], [0.26, 9.01, 43.25], [4.27, 0.19, 41.93], [1.59, 0.19, 41.93], [0.25, 1.45, 40.61], [0.25, 9.01, 39.75], [0.14, 1.45, 37.82], [0.24, 8.99, 36.97], [4.32, 0.18, 35.63], [1.67, 0.19, 35.64], [0.3, 1.39, 34.4], [0.55, 9.03, 33.58], [0.24, 6.52, 50.34], [0.24, 3.96, 49.55], [4.25, 5.23, 48.23], [1.58, 5.23, 48.23], [0.24, 6.49, 46.92], [0.25, 3.97, 46.05], [0.25, 6.49, 44.1], [0.26, 3.97, 43.25], [4.27, 5.23, 41.93], [1.59, 5.23, 41.93], [0.25, 6.49, 40.61], [0.25, 3.97, 39.75], [0.21, 6.56, 37.82], [0.18, 3.97, 36.96], [4.24, 5.24, 35.58], [1.51, 5.25, 35.67], [0.28, 6.55, 34.36], [4.61, 4.0, 32.79], [2.92, 4.0, 50.34], [2.92, 1.44, 49.55], [1.58, 2.71, 48.23], [4.25, 2.71, 48.23], [2.91, 3.97, 46.92], [2.93, 1.45, 46.05], [2.93, 3.97, 44.1], [2.93, 1.45, 43.25], [1.59, 2.71, 41.93], [4.27, 2.71, 41.93], [2.93, 3.97, 40.61], [2.93, 1.45, 39.75], [2.97, 3.97, 37.8], [2.98, 1.46, 36.95], [1.52, 2.7, 35.7], [4.24, 2.71, 35.59], [2.82, 3.98, 34.29], [3.02, 1.43, 33.45], [2.92, 9.04, 50.34], [2.92, 6.48, 49.55], [1.58, 7.75, 48.23], [4.25, 7.75, 48.23], [2.91, 9.01, 46.92], [2.93, 6.49, 46.05], [2.93, 9.01, 44.1], [2.93, 6.49, 43.25], [1.59, 7.75, 41.93], [4.27, 7.75, 41.93], [2.93, 9.01, 40.61], [2.93, 6.49, 39.75], [3.17, 9.0, 37.81], [2.95, 6.49, 36.93], [1.66, 7.75, 35.61], [4.32, 7.76, 35.62], [2.92, 9.01, 34.21], [3.09, 6.47, 33.37]], "largest_force_eV_per_A": 0.067}, "notes_on_the_results": {"warnings": ["The comparison with measurements had no search of the whole zone, and took every spin–orbit shift from r²SCAN, so it doesn't test how the edges of BiOF are found here."], "why_null": "Values of valence_offset_eV, conduction_offset_eV, interface_dipole_eV and alignment that aren't known to be sound are left out."}, "run_times": ["structure search with the learned potential PET-MAD and D3 (108 atoms): 324 s on 16 vCPUs (AMD EPYC).", "r²SCAN+rVV10 potentials and edges of a bulk crystal in our DFT code, 2 runs (6 to 12 atoms): 4 to 5 s each on 16 vCPUs (AMD EPYC).", "HSE06 band edges of a bulk crystal in our DFT code, 2 runs (6 to 12 atoms): 6 to 15 s each on 16 vCPUs (AMD EPYC, Intel Xeon).", "r²SCAN+rVV10 relaxation of a slab in our DFT code, 3 runs (36 to 108 atoms): 72 to 801 s each on 16 vCPUs (Intel Xeon).", "r²SCAN+rVV10 single point of a slab in our DFT code, 3 runs (36 to 108 atoms): 22 to 411 s each on 16 vCPUs (AMD EPYC, Intel Xeon).", "HSE06 band edges of Sr₂Sn, at listed points and over the zone, in our DFT code (12 atoms): 20 s on 16 vCPUs (AMD EPYC).", "HSE06 band edges of BiOF, at listed points and over the zone, in our DFT code (6 atoms): 12 s on 16 vCPUs (AMD EPYC).", "HSE06 band edges of BiOF over the zone, without and with spin–orbit coupling, each started from r²SCAN, in our DFT code (6 atoms): 38 s on 16 vCPUs (Intel Xeon)."]}